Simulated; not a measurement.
{"reaction": "SiH3OCH3 + H2 → SiH4 + CH3OH", "what": "Hydrogenolysis in the gas: one H of H2 takes the place of CH3O on Si, and that leaves with the other.", "about": "One reaction of two uncharged molecules in the gas. The first is a precursor for atomic layer or chemical vapour deposition, a fragment of one or the product of its earlier exchanges, and the other a co-reactant, etchant, by-product or radical that it may meet. Such reactions run where doses overlap, and are only analogues of those on a surface. The reaction was listed by rule, so the same pair may react faster in another way, and its molecules may never have been made. Each is taken as a monomer, though some, such as BH3 and many of Al's, dimerise. Formulas show which atoms are joined, and no multiple bonds.", "method": {"program": "PySCF 2.15.1, in Gaussian basis sets with density fitting. Elements beyond Kr have scalar-relativistic core potentials, and lighter ones no relativity.", "search": "The learned potential OrbMol-v2 searched each molecule's shapes, conformers and spins. It sought the path from random guesses with the bonds half made, and by drawing the free molecules together, and followed each saddle down on both sides. Isomers of one complex are taken to interconvert freely.", "structures": "The lowest few forms of each molecule and the lowest path's saddles were relaxed in ωB97X-D3(BJ), in def2-TZVP with def2-SVP on C and H. So were that path's intermediates, and the reactants' complex and the deepest one where the potential binds them by over 34 kJ/mol, in one whole spin. That functional also gave the harmonic vibrations (by finite differences), the dipoles, the Mayer bond orders and the Hirshfeld charges, whose free atoms are spherical, spin-restricted Hartree–Fock ones.", "energies": "Single points on those structures in def2-TZVPD, with no counterpoise correction. ωB97M-V is the main method, and each molecule has the spin that is lowest in it. Open shells are unrestricted, and so is a singlet saddle, pair's complex or molecule with a partly filled d shell, where ωB97X-D3(BJ) finds that lower. Those states were tested for stability only in that functional, from which the others start. The d⁰ molecules of Cr, Ru and Os were tested too, unless a doubt says otherwise, but are taken as open shells only where all four functionals prefer that by 8 kJ/mol or more, since exact exchange favours it. Other singlet molecules are restricted and untested. r²SCAN has no exact exchange, and usually puts barriers too low. Spin–orbit coupling is left out, but for the levels of free O, OH and halogen atoms, which are from separate first-order PBE0 runs in our DFT code.", "CCSD(T)": "On restricted Hartree–Fock orbitals with a frozen core, in def2-TZVPP, plus MP2's change on going to def2-QZVPP. It isn't extrapolated to a complete basis. Transition metals' outer s and p shells, and the d shells of Ga to Br and In to I, are correlated in these valence bases with no counterpoise correction, which overbinds their saddles and complexes (by up to 26 kJ/mol, or 39%, in a few tests in MP2).", "thermal_terms": "Ideal gases at 1 bar, of rigid rotors with unscaled harmonic vibrations, each in one conformer. The entropy of modes under about 100 cm⁻¹ is damped by Grimme's formula. All the methods share these terms.", "rates": "Transition-state theory from the free reactants over each saddle, with Eckart's tunnelling. That is in series with their meeting, as hard spheres 5 Å across, and with the products' parting, by detailed balance with such a meeting (or for a single product, with its falling apart at kT/h). They're forward rates, in the limit of high pressure, with any complex in a steady state. An error of 10 kJ/mol changes one eightfold at 300 °C. The shared entropies' error can be tenfold too, and isn't in the spread."}, "known_errors": ["Against measurements on small molecules, ωB97M-V missed three of our five marks. Its reaction enthalpies are off by 7 kJ/mol on average (8%) in 27 cases with no transition metal, which passed, and by 20 (24%) in 14 with one, which missed. Its 16 rates of abstraction are off threefold on average, which passed. Its 12 other rates are off twentyfold, and their changes between like cases by 106%, which missed. The worst are its only two of transition metals: Ti(NMe2)4 with NH3 is ten million times too slow, for no known reason, and Fe(CO)4 with H2, which changes spin, 20,000 times too fast. Its 20 activation energies are off by 7 kJ/mol (42%), which missed. In that order CCSD(T), which lacks that Ti case, is off by 6%, 16%, elevenfold, eightfold and 21%. Four more cases have no calculated rate. Nearly all the rates are of silanes and germanes, and none is of Mo, W, Ru, Rh or Ir, nor of an exchange between centres, a silylation, an addition to an oxo or a transfer of O.", "In 47 random cases with a rate, most of them small, a separate search from other random starts gave one over ten times higher in 1 (2%), by 300,000 times, and over ten times lower in 2.", "DFT refines only the potential's lowest saddle for a stage, unless that fails. "], "molecules": {"SiH3OCH3": {"spin": "singlet", "reacting_bonds": ["Si–O 1.65 Å, order 1.13"], "charges_e": ["Si +0.38"], "dipole_D": 1.22, "symmetry_number": 1}, "H2": {"spin": "singlet", "reacting_bonds": ["H–H 0.76 Å, order 1.00"], "dipole_D": 0.0, "symmetry_number": 2}, "SiH4": {"spin": "singlet", "reacting_bonds": ["Si–H 1.48 Å, order 0.96"], "charges_e": ["Si +0.29"], "dipole_D": 0.0, "symmetry_number": 12}, "CH3OH": {"spin": "singlet", "reacting_bonds": ["H–O 0.96 Å, order 0.98"], "dipole_D": 1.78, "symmetry_number": 1}}, "reaction_enthalpy_at_298_K_kJ_mol": {"ωB97M-V": 75.8, "PW6B95-D3(BJ)": 74.9, "PBE0-D3(BJ)": 68.3, "r²SCAN-D4": 79.1, "CCSD(T)": 76.0, "range": "10.8 kJ/mol, 14% of their mean size", "signs": "agree"}, "of_which_zero_point_kJ_mol": 14.0, "reaction_entropy_at_298_K_J_mol_K": 15.9, "ωB97M-V_reaction_free_energy_at_1_bar_kJ_mol": {"100 °C": 69.7, "200 °C": 68.3, "300 °C": 67.1, "400 °C": 66.2}, "paths": [{"whole_spin": "singlet", "tries": 192, "path": "The lowest found. A lower one may exist.", "stages": [{"saddle_between": "the reactants' complex and the products' complex, by descents in DFT", "imaginary_mode_cm-1": "1228i", "enthalpy_over_the_free_reactants_at_298_K_kJ_mol": {"ωB97M-V": 211.4, "PW6B95-D3(BJ)": 210.5, "PBE0-D3(BJ)": 196.0, "r²SCAN-D4": 200.6, "CCSD(T)": 219.9, "range": "23.9 kJ/mol, 12% of their mean size", "signs": "agree"}, "of_which_zero_point_kJ_mol": 10.5, "entropy_at_298_K_J_mol_K": -113.5, "parting": ["Si–O 1.85 Å, order 0.62", "H–H 1.16 Å, order 0.36"], "forming": ["Si–H 1.77 Å, order 0.57", "H–O 1.11 Å, order 0.54"], "other_bonds_between_the_two": ["Si–H 1.94 Å, order 0.16"], "charge_on_the_first_reactants_atoms_e": 0.0, "structure_Å": "C 0.00 0.00 0.00; H 0.66 0.88 -0.06; H -0.68 0.10 0.86; H -0.58 -0.09 -0.93; O 0.83 -1.16 0.19; Si 2.27 -1.56 -0.90; H 2.81 -0.18 -0.63; H 2.03 -1.54 -2.37; H 3.41 -2.42 -0.47; H 0.57 -2.18 -0.19; H 1.19 -2.96 -0.78"}]}], "rates": {"°C": [100, 200, 300, 400], "log10_rate_constant_cm3_per_molecule_and_s": {"ωB97M-V": [-41.4, -35.3, -31.2, -28.3], "PW6B95-D3(BJ)": [-41.3, -35.2, -31.1, -28.2], "PBE0-D3(BJ)": [-39.3, -33.6, -29.8, -27.1], "r²SCAN-D4": [-39.9, -34.1, -30.2, -27.4], "CCSD(T)": [-42.6, -36.2, -31.9, -28.9], "range": [3.3, 2.6, 2.1, 1.8]}, "ωB97M-V_log10_chance_per_collision": [-32.6, -26.5, -22.5, -19.6], "ωB97M-V_limited_at_300_°C_by": "a saddle", "ωB97M-V_tunnelling_factor_at_the_highest_saddle": [3.2, 1.9, 1.5, 1.4]}, "run_times": ["search over shapes, conformers and spins, with the learned potential OrbMol-v2, 4 runs (2 to 9 atoms): 12 to 20 s each on 4 vCPUs (AMD EPYC, Intel Xeon).", "ωB97X-D3(BJ) relaxations and vibrations, and single points in four functionals, in PySCF, 4 runs (2 to 9 atoms): 8 to 119 s each on 4 vCPUs (AMD EPYC, Intel Xeon).", "search for a reaction's path, with the learned potential OrbMol-v2, 2 runs (11 atoms): 204 to 363 s each on 16 vCPUs (AMD EPYC).", "ωB97X-D3(BJ) saddle search and vibrations, and single points in four functionals, in PySCF (11 atoms): 840 s on 4 vCPUs (AMD EPYC).", "CCSD(T) in a triple-zeta basis, and MP2 in that and a quadruple-zeta one, in PySCF (11 atoms): 150 s on 8 vCPUs (AMD EPYC).", "CCSD(T) in a triple-zeta basis, and MP2 in that and a quadruple-zeta one, in PySCF, 4 runs (2 to 9 atoms): 4 to 110 s each on 4 vCPUs (AMD EPYC, Intel Xeon)."]}